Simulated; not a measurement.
{"formula": "Zn6As5", "space_group": "R-3c", "property": "Bader charges", "method": {"name": "r²SCAN, with Bader's analysis of the density", "program": "our DFT code", "known_error": "In our tests on over 100 crystals, our DFT code's and VASP's mean charges of an element differed by 0.01 e in the median, and by about 0.3 e at most, in perchlorates, where our DFT code's match a calculation with all the electrons."}, "notes": ["Sites are numbered by element in the order of the structure's list, and are given only where an element's atoms differ by 0.05 e or more.", "A Bader charge is not an oxidation state: in a salt it's usually smaller, and in an alloy it also counts how the atoms share the space.", "Our own script averages the atoms' charges, and gives any maximum of the density on a bond between two like atoms of a non-metal or metalloid to those atoms.", "Electrons between the atoms, as in an electride, count as an atom's unless the density has a maximum there."], "values": {"mean_charges_e": {"Zn": 0.55, "As": -0.66}, "charges_of_unlike_sites_e": {"As1": -0.46, "As2": -0.79}, "mean_basin_volumes_Å3": {"Zn": 14.6, "As": 24.7}}, "structure": {"cell": {"a": 11.416, "c": 11.233}, "sites": [["Zn", "36f", 0.0781, 0.2382, 0.4071], ["As", "12c", 0, 0, 0.1433], ["As", "18e", 0.349, 0, 0.25]], "relaxed_in": "r²SCAN", "starting_structure": "a guess, made by putting other elements into another crystal's structure, and relaxing or resizing it with learned potentials"}, "ground_state": {"method": "r²SCAN", "program": "our DFT code", "energy_above_hull_meV_per_atom": 59, "magnetic_order": "none"}, "notes_on_the_results": {"notes": ["The remaining notes are on the crystal's structure and ground state.", "The ground state's Fermi level lies about 0.7 eV below a gap of about 0.9 eV, with 2 holes between them for every 22 atoms."]}, "run_times": {"this_property": ["Our DFT code, r²SCAN single point with Bader charges (22 atoms, 250 k-points): 27 s on 16 vCPUs (Intel Xeon)."]}}